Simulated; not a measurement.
{"formula": "NaSi3As3", "space_group": "Pbam", "property": "relaxed structure and formation energy", "method": {"name": "r²SCAN", "program": "dft", "known_error": "On compounds other than oxides and halides in our tests, it missed measured formation enthalpies by 0.06 eV per atom and volumes by 1.6% on average. Its competing phases and elements may have used any of our builds. Put on one zero, their energies agreed within 0.13 meV per atom in nine of ten, but about one magnetic run in fifty ended in another state."}, "notes": ["A learned potential took the relaxation's first steps, and DFT finished it. No distortion of lower symmetry was looked for, except any that an order of spins or orbitals brings, so the crystal may be unstable against one.", "The hull is built from a list of measured and predicted phases of these elements, in the same method. Most of those were relaxed by a learned potential and then loosely by DFT, which in a few left the potential's cell as it was.", "A label such as Si1 counts that element's sites, in the structure's order.", "The formation energy is relative to bcc Na, diamond Si and black As (not its usual form).", "Our list of phases has no other structure of this formula, so none was compared.", "The gap in r²SCAN is typically 20 to 30% too narrow, by our tests."], "structure": {"cell": {"a": 10.065, "b": 18.033, "c": 3.647}, "sites": [["Na", "4g", 0.1648, 0.2031, 0], ["Si", "4g", 0.1119, 0.985, 0], ["Si", "4g", 0.1741, 0.8601, 0], ["Si", "4h", 0.0947, 0.4633, 0.5], ["As", "4g", 0.0883, 0.3799, 0], ["As", "4h", 0.1062, 0.7879, 0.5], ["As", "4h", 0.217, 0.0462, 0.5]], "relaxed_in": "r²SCAN", "before_relaxation": {"source": "a guess, made by putting other elements into another crystal's structure, and relaxing or resizing it with learned potentials", "space_group": "Pbam", "cell": {"a": 10.068, "b": 18.175, "c": 3.658}, "sites": [["Na", "4g", 0.1612, 0.2073, 0], ["Si", "4g", 0.1123, 0.9857, 0], ["Si", "4g", 0.1748, 0.8619, 0], ["Si", "4h", 0.0953, 0.4644, 0.5], ["As", "4g", 0.0886, 0.3814, 0], ["As", "4h", 0.1079, 0.7898, 0.5], ["As", "4h", 0.2184, 0.0467, 0.5]]}}, "values": {"formation_energy_eV_per_atom": -0.271, "energy_above_hull_meV_per_atom": 0, "cohesive_energy_eV_per_atom": 3.66, "band_gap_eV": 1.69, "gap_is_direct": false, "least_direct_gap_eV": 1.74, "density_g_per_cm3": 3.33, "volume_Å3_per_atom": 23.64, "magnetic_order": "none", "dimensions_of_bonding": 3, "is_polar": false, "nearest_neighbours_Å": {"Si–Si": 2.32, "Si–As": 2.34, "Na–Si": 3.26}, "neighbours": {"Na": "2 Si at 3.26 and 3.60 Å, 7 As (3 at 3.28, 2 at 3.31 and 2 at 3.41 Å) and 2 Na at 3.65 Å [1 more Si at 3.97 Å]", "Si1": "2 Si at 2.32 and 2.34 Å and 2 As at 2.38 Å [1 more As at 3.56 Å]", "Si2": "1 Si at 2.34 Å, 3 As (2 at 2.34 and 1 at 2.42 Å) and 2 Na at 3.26 and 3.60 Å [2 more Si at 3.49 Å]", "Si3": "1 Si at 2.32 Å and 3 As (2 at 2.36 and 1 at 2.41 Å) [SiAs₃, with angles of 101 and 115°]", "As1": "3 Si (2 at 2.36 and 1 at 2.42 Å) and 1 Na at 3.28 Å", "As2": "2 Si at 2.34 Å (102° apart) and 4 Na (2 at 3.28 and 2 at 3.31 Å)", "As3": "3 Si (2 at 2.38 and 1 at 2.41 Å) and 2 Na at 3.41 Å"}, "lowest_mixture_of_other_formulas": [{"formula": "NaSi2As2", "space_group": "C2/m", "share_of_atoms": 0.714, "formation_energy_eV_per_atom": -0.3, "structure_is_from": "our own calculations"}, {"formula": "SiAs", "space_group": "Cmc2_1", "share_of_atoms": 0.286, "formation_energy_eV_per_atom": -0.124, "structure_is_by_analogy": true}], "energy_above_that_mixture_meV_per_atom": -21}, "notes_on_the_results": {"notes": ["Through its 7 As, Na shares faces with 2 Na and 1 Si, edges with 2 Na and 2 Si, and corners with 4 Na and 10 Si. Through its 2 As, Si1 shares an edge with 1 Na, and corners with 2 Na and 4 Si (Si–As–Si 94 to 100°). Through its 3 As, Si2 shares a face with 1 Na, an edge with 1 Na, and corners with 4 Na and 4 Si (Si–As–Si 94 to 102°). Through its 3 As, Si3 shares corners with 4 Na and 6 Si (Si–As–Si 94 to 101°).", "The relaxed crystal is itself among the listed phases, one built by analogy with a form of KSi₃As₃.", "No moments survive from a start with parallel spins.", "The band gap is indirect, from Γ to a point near k = (0.39, 0, 0.5). The least direct gap lies at Γ. Here k is in the reciprocal axes of the conventional cell."]}, "run_times": {"relaxation_and_ground_state": ["The learned potential PET-MAD, first guess at the structure, which DFT may not use (28 atoms): 9 s on 4 vCPUs (AMD EPYC).", "r²SCAN single point (28 atoms, 16 k-points, spin-polarised): 41 s on 4 vCPUs (Intel Xeon).", "r²SCAN single point (28 atoms, 72 k-points): 11 s on 16 vCPUs (Intel Xeon).", "r²SCAN relaxation (28 atoms, 16 k-points, 6 steps): 16 s on 16 vCPUs (Intel Xeon).", "r²SCAN single point with band energies, 3 runs (28 atoms, 16 k-points): from 11 s (bands at 14 k-points) to 27 s (bands at 43 k-points) on 16 vCPUs (Intel Xeon), summing to 57 s.", "Together these used 26 vCPU-minutes."]}}